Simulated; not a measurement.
{"property": "binding of a point defect to a dislocation", "host": "Mo", "host_structure": "bcc", "dislocation": "⟨100⟩ edge dislocation", "burgers_vector": "⟨100⟩, 3.13 Å long", "line": "⟨011⟩", "glide_plane": "{011}", "defect": "interstitial F", "series": ["Interstitials at the ⟨100⟩ edge dislocation in Mo, by defect", "Interstitial F at the dislocations of Mo, by dislocation", "Interstitial F at the ⟨100⟩ edge dislocation in bcc elements, by host"], "definition": "The defect's energy in the perfect crystal less that at its best place found at the core, each over the same cell without it, so that a positive value means attraction. The defect is defined by the atoms added and removed, and may take any shape.", "cell": "A periodic cell of 588 atoms, 8.9 Å long along the line, has two straight dislocations of opposite sign. Each lies 20 Å from the nearest other, and the cell was strained to cancel its mean normal stresses across the line, which leaves shear stresses of up to 0.5 GPa. One dislocation takes the defect.", "method": "Plane-wave PAW DFT in our DFT code, at 0 K, with no vibrations or spin–orbit coupling. Every run has a cutoff of 330 eV (the middle of its fade, and below the program's default for many elements) and Gaussian smearing of 0.25 eV. PBEsol relaxed the structures, at its own lattice. The values in r²SCAN and RPBE are single points on those, scaled to each one's own volume. Each supercell's energy follows our DFT code's search for lower electronic states, magnetic ones included. The reference is a perfect supercell of 252 atoms with the same length along the line. Forces are under 0.02 eV/Å, with the atoms over 11 Å across the line from the defect held, on a 1×1×2 k-mesh that is shifted by a quarter step. Half-shifted meshes of 2×2×7 and 3×3×7 in the two cells, run from the same moments with no new search, change PBEsol's binding by -0.01 eV, which is added to each method's value. They also decide between places within 0.08 eV.", "search": "At the core the learned potential PET-MAD made 88 relaxations, from unlike hollows and other places and from random leaps. DFT relaxed 4 structures: the lowest of those. The perfect crystal was searched likewise, with 2 in DFT.", "known_errors": "This kind of calculation narrowly missed its check against measurements. r²SCAN gave 9 of 13 bindings within a factor of 1.5 (median error 18%), while H in Al, N in Fe, O in Ta and Ag in Al were 36 to 70% too weak. Differences between like cases had 13 of 16 signs right, but a median error of 53%, where 50% was allowed. That covers only the hosts Al, Fe, Ni, Cu, Ag, Ta and W. In a test with embedded-atom potentials, this cell bound a vacancy 3% more strongly in W and 0% more strongly in Fe than a cell over twice as wide. In 5 DFT repeats, a line at least half as long again changed the binding by 0.015 eV (3%) on average. In 11 random cases, a search twice as wide and from another seed changed none by over 0.03 eV (3%). On nine bindings in Al, Cu, Mo and W, eight of them in smaller cells, r²SCAN in VASP differed by 0.012 eV (2%) on average, and by at most 0.035 eV (9%). On 27 in Al, Nb and Ta it differed by 0.029 eV (4%) on average, and most for Fe, whose moments differed too: by 0.12 eV (14%) in Ta, and by 0.23 eV in Nb, where our DFT code found no binding. In 58 tests of r²SCAN, PBEsol and RPBE on small cells, these settings gave forces within 0.5% of those at 600 eV with the default cores.", "binding_energy_eV": {"PBEsol": 3.99, "r²SCAN": 4.13, "RPBE": 3.93}, "agreement": "All find attraction. They span 0.20 eV, or 5% of their mean size.", "by_place": {"about": "PBEsol's binding at each unlike place that it relaxed, on the relaxations' mesh, plus the finer meshes' change of the best place's binding. So the other rows can be 0.1 eV off.", "columns": ["x from the core's middle (Å)", "y", "the clean site's volume (% over the crystal's)", "nearest atoms", "binding (eV)"], "rows": [[0.0, 1.8, 13.5, "4 Mo at 2.16–2.21 Å", 3.99], [0.8, 1.2, 13.0, "4 Mo at 2.13–2.43 Å", 3.9], [-1.5, 1.8, 11.1, "4 Mo at 2.18–2.27 Å", 3.69], [-0.2, 0.4, 10.2, "5 Mo at 2.20–2.60 Å", 3.45]]}, "structures_in_PBEsol": {"about": "Of the main states. Atoms are given in Å from the guest, with z along the line, and at the core y normal to {011}. The crystal's nearest neighbours are 2.71 Å apart. An interstitial's clean site is the six nearest atoms of the clean cell. A Löwdin charge depends on its basis, and suits only a comparison of the two places.", "clean_core": {"atoms_unlike_the_crystal's_by_common_neighbour_analysis_in_4.43_ang_of_line": {"other": 12}}, "at_the_core": {"ang_from_the_core's_middle": 1.8, "side": "away from the extra half-plane (stretched)", "clean_site's_Voronoi_volume_percent_over_the_crystal's": 13.5, "nearest_atoms": "4 Mo at 2.16–2.21 Å", "host_atoms_that_moved_over_0.3_bonds": 0, "Lowdin_charge_e": -0.41, "moment_added_to_the_cell_muB": 0.0, "atoms": ["F 0.00 0.00 0.00", "Mo -1.65 -0.68 -1.22", "Mo 1.66 -0.81 1.14", "Mo 1.20 1.37 -1.21", "Mo -1.22 1.45 1.14", "Mo -0.65 -3.04 -1.17", "Mo 2.84 1.47 1.08", "Mo -3.17 -0.56 1.06", "Mo 0.76 -3.15 1.05", "Mo 3.17 -0.68 -1.16", "Mo -2.88 1.57 -1.18", "Mo 0.90 1.31 3.27", "Mo -2.03 -2.86 1.06", "Mo -1.48 -0.59 3.31", "Mo -0.73 1.31 -3.39", "Mo 0.80 3.48 1.06", "Mo 1.46 -0.74 -3.40", "Mo -0.84 3.50 -1.17", "Mo 2.13 -2.98 -1.17"]}, "in_the_perfect_crystal": {"nearest_atoms": "4 Mo at 2.02–2.03 Å", "host_atoms_that_moved_over_0.3_bonds": 0, "Lowdin_charge_e": -0.32, "moment_added_to_the_cell_muB": 0.0, "atoms": ["F 0.00 0.00 0.00", "Mo 1.81 0.64 -0.62", "Mo -0.02 -1.92 -0.63", "Mo -0.02 0.64 1.92", "Mo -1.83 0.63 -0.61", "Mo -0.02 0.57 -2.79", "Mo 1.58 -1.70 1.70", "Mo -0.01 2.82 -0.56", "Mo -1.61 -1.70 1.70", "Mo 1.56 -1.67 -2.76", "Mo 3.13 -1.68 -0.54", "Mo 3.13 0.55 1.68", "Mo 1.56 2.79 1.67", "Mo -1.60 -1.67 -2.77", "Mo -1.59 2.78 1.67", "Mo -3.16 0.55 1.68", "Mo -3.16 -1.68 -0.54"]}}, "run_times": ["PBEsol relaxation of the host alone in the dipole's cell, with a search for lower electronic states, in our DFT code (588 atoms): 166 s on one H200.", "a search of a defect's sites and shapes, with the learned potential PET-MAD, 2 runs (252 to 588 atoms): 413 to 905 s each on 16 vCPUs (AMD EPYC).", "PBEsol relaxation of the defect in the dipole's cell, with a search for lower electronic states, in our DFT code, 4 runs (589 atoms): 191 to 213 s each on one H100.", "PBEsol single point of the host alone in the dipole's cell, on a finer mesh, in our DFT code (588 atoms): 70 s on one H200.", "PBEsol single point of the defect in the dipole's cell, on a finer mesh, in our DFT code (589 atoms): 81 s on one H100.", "r²SCAN single point of the defect in the dipole's cell, with a search for lower electronic states, in our DFT code (589 atoms): 274 s on one H100.", "r²SCAN single point of the host alone in the dipole's cell, with a search for lower electronic states, in our DFT code (588 atoms): 254 s on one H200.", "RPBE single point of the defect in the dipole's cell, with a search for lower electronic states, in our DFT code (589 atoms): 153 s on one H100.", "RPBE single point of the host alone in the dipole's cell, with a search for lower electronic states, in our DFT code (588 atoms): 136 s on one H200.", "PBEsol relaxation of the host alone in the perfect supercell, with a search for lower electronic states, in our DFT code (252 atoms): 1,207 s on 16 vCPUs (AMD EPYC).", "PBEsol relaxation of the defect in the perfect supercell, with a search for lower electronic states, in our DFT code, 2 runs (253 atoms): 37 to 39 s each on one H100.", "PBEsol single point of the host alone in the perfect supercell, on a finer mesh, in our DFT code (252 atoms): 23 s on one H200.", "PBEsol single point of the defect in the perfect supercell, on a finer mesh, in our DFT code (253 atoms): 32 s on one H100.", "r²SCAN single point of the defect in the perfect supercell, with a search for lower electronic states, in our DFT code (253 atoms): 57 s on one H100.", "r²SCAN single point of the host alone in the perfect supercell, with a search for lower electronic states, in our DFT code (252 atoms): 2,073 s on 16 vCPUs (AMD EPYC).", "RPBE single point of the defect in the perfect supercell, with a search for lower electronic states, in our DFT code (253 atoms): 32 s on one H100.", "RPBE single point of the host alone in the perfect supercell, with a search for lower electronic states, in our DFT code (252 atoms): 1,298 s on 16 vCPUs (AMD EPYC)."]}